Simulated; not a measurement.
{"property": "ideal tensile strength", "host": "GaSb", "host_structure": "zinc-blende", "load": "tension along [1 1 1]", "hydrostatic_pressure_GPa": 8, "series": ["The ideal strength of zinc-blende GaSb in tension along [1 1 1], by pressure"], "definition": "The crystal is stretched along [1 1 1], which is z, with its atoms and the other five stresses relaxed. The x axis is along [1 -1 0]. The pressure, which is negative in tension, is applied first and kept. Strains are from that state, and stresses are beyond it. The ideal strength is the first peak of the true stress against the engineering strain, along a path that keeps the cell's periodicity and the symmetry that the load leaves. It is an upper bound for a crystal with no defects, and real ones usually fail far below it.", "method": "r²SCAN, PBEsol and RPBE each relaxed the crystal and followed its own path, in VASP 6.6.1 (a patched build), in a cell of 2 atoms with 4,096 k-points and Gaussian smearing of 0.1 eV. All values are from plane waves to 600 eV and the PAW datasets Ga_h and Sb_d_GW. Stresses were corrected for the basis's Pulay stress. An optimiser of ours relaxed whatever the load's symmetry leaves free, until what was left should change the stress by about 1% or 0.02 GPa, though a point, even the peak, can be some 6% high where the crystal is about to give way. The highest point was then nudged, within that symmetry, and relaxed again more tightly. A fall of under 2% or 0.03 GPa isn't counted as a peak. The peak is the highest calculated point, so its strain can be off by half a step, and its stress can be about 2% low. HSE06 is a single point at r²SCAN's peak, on 125 k-points. Its stress is the slope of its energy along that path, with r²SCAN's change to the finer mesh added, so it only estimates its own peak. The runs had no spin, and at the highest stress a start from parallel moments found no lower state. r²SCAN's path was tested near its highest stress, and further back if it was unstable there. The test took the phonons by finite displacements (Phonopy), at the 8 wavevectors of a supercell of 16 atoms with 108 k-points, and long waves in every direction from the elastic constants under that stress. It misses instabilities at other wavevectors, and any that has healed by that strain. Wavevectors are in the conventional cell's reciprocal vectors. Gaps are those on the k-mesh. There is no spin–orbit coupling, zero-point motion or temperature.", "known_errors": "Values of this sort haven't been checked against measurements. In a sample of cases, a finer k-mesh with less smearing moved most peaks by under 1%, but several metals' by up to 7%. Where a curve pauses, the mesh can also decide whether that pause counts as the first peak, and so change the value severalfold. Single points in a second code, our DFT code, on the same structures gave most peak stresses within 2%, and all over 1 GPa within 6%. Where PBEsol's peak was estimated in the same way as HSE06's, as a test, it missed that functional's own by 1% at the median, but by over 10% in a few cases.", "doubts": ["Some of these results are doubtful; see the notes after them."], "peak_stress_GPa": {"r2SCAN": 17.3, "PBEsol": 14.8, "RPBE": 13.9, "HSE06": 18.6}, "agreement": "The methods span 4.7 GPa, or 29% of their mean size.", "strain_at_the_peak_percent": {"r2SCAN": 20.0, "PBEsol": 17.5, "RPBE": 20.0}, "how_the_path_ends": {"r2SCAN, PBEsol and RPBE": "The stress passes through a smooth peak."}, "earlier_instability": "In r²SCAN no tested phonon or long wave is clearly unstable at a strain of 17.5%, where the stress is 98% of its highest.", "unstrained_crystal": {"space_group": "F-43m (216)", "conventional_cell_to_which_the_indices_refer": {"r2SCAN": {"a_ang": 5.905}, "PBEsol": {"a_ang": 5.879}, "RPBE": {"a_ang": 5.995}}, "structure_r2SCAN": {"cell_ang": [[-2.088, -1.205, 3.409], [2.088, -1.205, 3.409], [0.0, 2.411, 3.409]], "atoms_ang": ["Ga 0.000 0.000 0.000", "Sb 0.000 0.000 2.557"]}}, "path_r2SCAN": {"columns": ["strain_percent", "stress_GPa", "enthalpy_meV_per_atom", "volume_change_percent", "strain_along_x_percent", "strain_along_y_percent", "the_Ga–Sb_bond_that_stretches_most_ang", "gap_eV"], "rows": ["0.0 | 0.0 | 0.0 | 0.0 | 0.0 | 0.0 | 2.557 | 0.93", "1.0 | 1.25 | 1.0 | 0.5 | -0.3 | -0.3 | 2.567 | 0.84", "2.5 | 3.11 | 6.2 | 1.2 | -0.6 | -0.6 | 2.584 | 0.68", "5.0 | 6.21 | 24.7 | 2.5 | -1.2 | -1.2 | 2.616 | 0.42", "7.5 | 9.14 | 54.6 | 3.8 | -1.7 | -1.7 | 2.653 | 0.16", "10.0 | 11.8 | 95.1 | 5.3 | -2.1 | -2.1 | 2.695 | 0.0", "12.5 | 14.1 | 144.6 | 6.7 | -2.6 | -2.6 | 2.738 | 0.0", "15.0 | 15.8 | 201.5 | 8.2 | -3.0 | -3.0 | 2.789 | 0.0", "17.5 | 16.9 | 262.9 | 9.5 | -3.5 | -3.5 | 2.839 | 0.0", "20.0 | 17.3 | 326.3 | 9.9 | -4.3 | -4.3 | 2.874 | 0.0", "22.5 | 17.3 | 389.7 | 10.5 | -5.0 | -5.0 | 2.916 | 0.0", "25.0 | 16.7 | 450.3 | 9.8 | -6.3 | -6.3 | 2.937 | 0.0"]}, "tests_of_stability_r2SCAN": {"columns": ["strain_percent", "lowest_phonon", "stiffness_of_the_softest_long_wave_GPa"], "rows": ["17.5 | 1.09 THz at q = (0.5, 0.5, -0.5) | 6.0"]}, "path_PBEsol_strain_percent_and_stress_GPa": "0.0 0.0; 1.0 1.15; 2.5 2.89; 5.0 5.71; 7.5 8.4; 10.0 10.9; 12.5 12.9; 15.0 14.2; 17.5 14.8; 18.8 14.7; 20.0 13.9", "path_RPBE_strain_percent_and_stress_GPa": "0.0 0.01; 1.0 1.07; 2.5 2.66; 5.0 5.26; 7.5 7.68; 10.0 9.83; 12.5 11.7; 15.0 13.0; 17.5 13.8; 20.0 13.9; 22.5 13.6", "at_the_highest_stress_r2SCAN": {"space_group": "R3m (160)", "stresses_xx_yy_zz_yz_xz_xy_GPa_tension_positive": [-0.03, -0.03, 17.3, 0.0, 0.0, 0.0], "bonds_in_the_cell_with_their_lengths_unstrained_and_here_ang": ["1 Ga–Sb: 2.56 to 2.87", "3 Ga–Sb: 2.56 to 2.61"], "structure": {"cell_ang": [[-1.998, -1.154, 4.091], [1.998, -1.154, 4.091], [0.0, 2.307, 4.091]], "atoms_ang": ["Ga 0.000 0.000 0.097", "Sb 0.000 0.000 2.971"]}}, "gaps_there_on_HSE06's_mesh_eV": {"HSE06": 0.0, "r2SCAN": 0.0}, "notes_on_the_results": {"doubts": ["HSE06's estimate is rough, since on its coarser k-mesh the same estimate of r²SCAN's own stress is 6% off."]}, "run_times": ["r²SCAN relaxation of the crystal, in VASP, 2 runs (2 atoms): 147 to 235 s each on 16 vCPUs (AMD EPYC).", "r²SCAN relaxations along the path, in VASP (2 atoms): 1,356 s on 16 vCPUs (AMD EPYC).", "r²SCAN single point at the peak, and a trial of moments, in VASP (2 atoms): 270 s on 16 vCPUs (AMD EPYC).", "HSE06 single point at the peak, in VASP (2 atoms): 3,234 s on 32 vCPUs (AMD EPYC).", "r²SCAN single point at the peak, in VASP (2 atoms): 38 s on 16 vCPUs (Intel Xeon).", "r²SCAN phonons and stiffness of the unstrained crystal, in VASP (32 atoms): 6,868 s on 32 vCPUs (Intel Xeon).", "r²SCAN phonons and stiffness of the strained crystal, in VASP (16 atoms): 12,991 s on 32 vCPUs (AMD EPYC).", "PBEsol relaxation of the crystal, in VASP (2 atoms): 56 s on 16 vCPUs (AMD EPYC).", "PBEsol relaxations along the path, in VASP (2 atoms): 613 s on 16 vCPUs (AMD EPYC).", "RPBE relaxation of the crystal, in VASP (2 atoms): 40 s on 16 vCPUs (AMD EPYC).", "RPBE relaxations along the path, in VASP (2 atoms): 666 s on 16 vCPUs (Intel Xeon)."]}